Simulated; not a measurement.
{"series": "Pairs of P on a site of Si with a defect on a site of O in zircon-type ZrSiO4, at the charge +1", "what_changes": "the partner", "about": "These values are gathered from the members' own records, and the series may have further members that aren't given here. A pair of members is compared in the methods that have both. The methods disagree on it if two put it in opposite orders, each by more than any stated margin, and it's otherwise too close to tell if one is within that margin. Signs are counted likewise. A percentage is null where the mean size is within the margin. Agreement between methods doesn't show that they're right.", "quantities": [{"quantity": "the relaxation volume with the Fermi level tied to the conduction band's edge, in Å³", "methods_and_checks": ["Plane-wave PAW DFT, from supercells' stresses, with each method on its own lattice. Against measurements, and as a share of their mean size, HSE06 missed the volumes of 12 dopants in Si, Ge, GaAs and diamond by 20% on average, the pressure shifts of 16 levels in Si, Ge, GaAs and InP by 19%, and the traceless dipoles of 6 defects in Si and diamond by 26%, with every clear sign right. Most of those levels' shifts are largely the band's own. No other host was checked, and so no oxide or nitride."], "members": [{"member": "N on a site of O", "HSE06": 5.0, "DD-r²SCAN": 4.9, "r²SCAN": 4.9}, {"member": "a vacancy of O", "HSE06": 0.6, "DD-r²SCAN": 0.4, "r²SCAN": 0.6}], "agreement": {"margin": 0.7, "all methods": {"on_each_member's_sign": {"agree": 1, "disagree": 0, "too_close_to_tell": 1}, "on_each_pair's_order": {"agree": 1, "disagree": 0}}, "DD-r²SCAN against HSE06": {"on_each_member's_sign": {"agree": 1, "disagree": 0, "too_close_to_tell": 1}, "on_each_pair's_order": {"agree": 1, "disagree": 0}, "mean_difference": -0.15, "mean_absolute_difference_as_percent_of_the_mean_size": 5.4, "mean_absolute_difference_in_changes_between_members_as_percent_of_their_mean_size": 2.3}, "r²SCAN against HSE06": {"on_each_member's_sign": {"agree": 1, "disagree": 0, "too_close_to_tell": 1}, "on_each_pair's_order": {"agree": 1, "disagree": 0}, "mean_difference": -0.05, "mean_absolute_difference_as_percent_of_the_mean_size": 1.8, "mean_absolute_difference_in_changes_between_members_as_percent_of_their_mean_size": 2.3}}}]}